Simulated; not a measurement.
{"material": "R-3m Bi₂Te₃(0001) on P6₃/m Ba₄Ta₂O₉(0001)", "family": "junctions of semiconductors and insulators", "design": {"substrate": "Ba4Ta2O9", "film": "Bi2Te3", "fit": 1}, "method": "One abrupt interface between two stoichiometric slabs in vacuum, at 0 K, with the film strained to the substrate. Indices are on the axes of each space group's standard setting. Each crystal was relaxed beforehand in r²SCAN+rVV10 in VASP. The learned potential PET-MAD ranked its faces and endings, and with D3 chose the arrangement, and but for magnetic metals and some other magnets set the film's thinning and inner displacements and each slab's far face, which DFT holds as they are. r²SCAN+rVV10 in our DFT code (PAW, 480 eV, dipole correction) relaxed up to 6 Å on each side of the interface, and the same atoms of each slab alone, for up to three pairs of endings. The values are those of the pair with the highest work of separation less the cost of its two cuts, which is the potential's less what the bare slabs gain in DFT. Band edges are those of the unstrained bulk crystals in HSE06, plus any spin–orbit shift, lined up by the atoms' potentials in each slab's middle, and followed to the interface along any field there. The spin–orbit shifts of Bi₂Te₃ are HSE06's own, on that build. They're how far the whole zone's edges move, against the mean potential, when the coupling is turned on. The spin–orbit shifts of Ba₄Ta₂O₉ are from r²SCAN in VASP. For Ba₄Ta₂O₉, VASP's first run ended with a residual of over 0.02 in its density, so the shifts are a second's, which left the kinetic energy's density unmixed.", "check_against_measurements": {"summary": "The valence offsets were compared with published measurements on 103 pairs, whatever face was measured, and the conduction offsets on 40, many of them derived from measured gaps. They were 0.91 and 0.93 eV off (root mean square). Half of the valence offsets were within 0.38 eV, but 19 missed by over 1 eV, and the worst by 3.9 eV. Sorted afterwards, those with a face that is said to be made neutral by a partly filled plane, or with a warning of a field, did no better than predicting no change, and those with a gap of over 6 eV were about 1.2 eV off. The work and the dipole are unchecked. About a fifth of the library was added after this comparison: most of its magnets, ordered alloys and semimetals, every crystal of over 24 atoms, and those with Pr, Nd or a noble gas.", "properties": {"valence offset": {"bar": "missed, with a mean error in a change of 0.92 eV, against a bar of 0.35 and 1.76 for predicting no change", "least_change_taken_as_resolved": "0.95 eV"}, "conduction offset": {"bar": "missed, with a mean error in a change of 0.70 eV, against a bar of 0.35 and 1.42 for predicting no change", "least_change_taken_as_resolved": "0.95 eV"}}}, "known_limit": "Our DFT code often warns that a k-mesh, which is shifted off Γ, lacks the crystal's symmetry. For 107 bulk crystals with that warning, the HSE06 gaps were within 0.1 eV of VASP's. Its effect on the slabs is untested.", "warnings": ["Only those faces of Ba₄Ta₂O₉ that have small cells were tried, so it may have one of lower energy.", "Nothing tests how far the two crystals would react in time, or whether this interface could be grown. Other faces, endings or oxygen contents can give very different values."], "caution": "Some of these results are doubtful; see the notes after them.", "substrate": {"formula": "Ba4Ta2O9", "space_group": "P6_3/m", "lattice_lengths_A": [6.069, 6.069, 16.417], "face": "(0001)", "cells_in_the_ending": 2, "outer_planes_before_relaxing": "Ba, O₆ at 1.8 Å, Ba₂ at 2.2 Å, Ta₂ at 2.6 Å", "on_the_relaxed_bare_face": "each element's outermost atom lies at a depth of 0.0 Å for Ba, 1.3 Å for O and 2.3 Å for Ta", "hse06_gap_eV": 5.6, "r2scan_rvv10_gap_without_spin_orbit_coupling_eV": 4.56, "spin_orbit_coupling_included": true, "bare_ionisation_energy_eV": 4.3, "bare_electron_affinity_eV": -1.3}, "film": {"formula": "Bi2Te3", "space_group": "R-3m", "lattice_lengths_A": [4.393, 4.393, 31.582], "face": "(0001)", "cells_in_the_ending": 1, "outer_planes_before_relaxing": "Te, Bi at 1.7 Å", "on_the_relaxed_bare_face": "each element's outermost atom lies at a depth of 0.0 Å for Te and 1.6 Å for Bi", "note": "The lattice lengths are the unstrained crystal's, and the bare levels the strained film's.", "hse06_gap_eV": 0.08, "r2scan_rvv10_gap_without_spin_orbit_coupling_eV": 0.72, "spin_orbit_coupling_included": true, "bare_ionisation_energy_eV": 5.47, "bare_electron_affinity_eV": 5.39}, "fit": "7 cells of Bi₂Te₃(0001) on 4 of Ba₄Ta₂O₉(0001), with [5-4-10] along [1-210], in 127.6 Å² and 285 atoms; the film is strained by +4.4% and +4.4% in the plane and −6.2% along its normal", "values": {"valence_offset_eV": 0.27, "conduction_offset_eV": -5.25, "work_of_separation_J_per_m2": 0.24, "shortest_distance_across_A": 3.49, "interface_dipole_eV": 1.43, "alignment": "straddling (type I), with the lower conduction edge in Bi₂Te₃ and the higher valence edge in Bi₂Te₃"}, "standard_errors": {}, "definitions": {"valence_offset_eV": "The film's valence edge less the substrate's.", "conduction_offset_eV": "The film's conduction edge less the substrate's.", "work_of_separation_J_per_m2": "The energy to part the interface into two relaxed slabs, with the film still strained.", "shortest_distance_across_A": "The shortest distance between an atom of the substrate and one of the film.", "interface_dipole_eV": "How far joining raises the film's levels against the substrate's, from where a common vacuum level puts them."}, "search": ["the learned potential PET-MAD, with D3's dispersion, relaxed 32 placings, and has a work of separation of 0.44 J/m² for this one", "Ba₄Ta₂O₉(0001) is made neutral by a partly filled outer plane, and ends, before relaxing and in 2 cells of its face, in Ba, O₆ at 1.8 Å, Ba₂ at 2.2 Å, Ta₂ at 2.6 Å", "Bi₂Te₃ ends, before relaxing and in one cell of its face, in Te, Bi at 1.7 Å"], "other_endings": [], "bonding": "shortest distance across 3.49 Å (Te–Ba, the film's atom first); contacts within 1.17 times their covalent radii and 0.7 Å of both atoms' shortest: Te–Ba 4.7 per nm² at 3.49–3.94 Å", "structure": {"cell_A": [[6.069, 10.513, 0.0], [-12.139, 0.0, 0.0], [0.0, 0.0, 67.2]], "symbols": "Ba O O O O O O Ba Ba Ta Ta Ba O O O Ba O O O Ta Ta Ba Ba O O O O O O Ba Ba O O O O O O Ba Ba Ta Ta Ba O O O Ba O O O Ta Ta Ba Ba O O O O O O Ba Ba O O O O O O Ba Ba Ta Ta Ba O O O Ba O O O Ta Ta Ba Ba O O O O O O Ba Ba O O O O O O Ba Ba Ta Ta Ba O O O Ba O O O Ta Ta Ba Ba O O O O O O Ba Ba O O O O O O Ba Ba Ta Ta Ba O O O Ba O O O Ta Ta Ba Ba O O O O O O Ba Ba O O O O O O Ba Ba Ta Ta Ba O O O Ba O O O Ta Ta Ba Ba O O O O O O Ba Te Bi Te Bi Te Te Bi Te Bi Te Te Bi Te Bi Te Te Bi Te Bi Te Te Bi Te Bi Te Te Bi Te Bi Te Te Bi Te Bi Te Te Bi Te Bi Te Te Bi Te Bi Te Te Bi Te Bi Te Te Bi Te Bi Te Te Bi Te Bi Te Te Bi Te Bi Te Te Bi Te Bi Te Te Bi Te Bi Te Te Bi Te Bi Te Te Bi Te Bi Te Te Bi Te Bi Te Te Bi Te Bi Te Te Bi Te Bi Te Te Bi Te Bi Te", "substrate_atoms": 180, "positions_from_the_learned_potential_A": [[0.04, 10.47, 6.82], [-1.27, 9.13, 8.3], [-4.06, 10.03, 8.14], [-3.46, 7.18, 8.33], [-4.52, 4.03, 8.36], [-1.31, 4.54, 8.39], [-0.36, 1.76, 8.3], [-3.04, 1.91, 8.78], [-6.03, 6.81, 8.65], [-2.98, 8.76, 9.14], [-6.09, 3.47, 9.16], [-6.07, 0.0, 10.74], [-4.47, 8.31, 10.6], [-2.72, 10.29, 10.64], [-1.85, 7.77, 10.63], [-3.03, 5.26, 10.48], [-1.46, 2.93, 10.68], [-5.81, 5.0, 10.64], [-4.89, 2.47, 10.67], [-3.03, 8.76, 12.13], [-6.07, 3.5, 12.13], [-3.03, 1.75, 12.58], [-6.07, 7.01, 12.58], [-3.45, 7.12, 12.98], [-1.4, 9.22, 12.98], [-4.25, 9.94, 12.98], [-0.42, 1.86, 12.98], [-4.44, 3.97, 12.98], [-1.21, 4.69, 12.98], [-6.07, 0.0, 14.75], [-3.03, 5.26, 14.75], [-2.62, 3.39, 16.52], [-4.66, 1.29, 16.52], [-1.82, 0.57, 16.52], [-5.65, 8.65, 16.52], [-1.63, 6.55, 16.52], [-4.85, 5.83, 16.52], [-3.03, 8.76, 16.92], [-6.07, 3.5, 16.92], [-3.03, 1.75, 17.37], [-6.07, 7.01, 17.37], [-6.07, 0.0, 18.85], [-1.58, 2.26, 18.85], [-3.32, 0.23, 18.85], [-4.2, 2.76, 18.85], [-3.03, 5.26, 18.85], [-4.61, 7.52, 18.85], [-0.29, 5.49, 18.85], [-1.17, 8.02, 18.85], [-3.03, 1.75, 20.34], [-6.07, 7.01, 20.34], [-3.03, 8.76, 20.79], [-6.07, 3.5, 20.79], [-4.66, 1.29, 21.18], [-1.82, 0.57, 21.18], [-2.62, 3.39, 21.18], [-1.63, 6.55, 21.18], [-4.85, 5.83, 21.18], [-5.65, 8.65, 21.18], [-6.07, 0.0, 22.96], [-3.03, 5.26, 22.96], [-1.4, 9.22, 24.73], [-4.25, 9.94, 24.73], [-3.45, 7.12, 24.73], [-4.44, 3.97, 24.73], [-1.21, 4.69, 24.73], [-0.42, 1.86, 24.73], [-3.03, 1.75, 25.13], [-6.07, 7.01, 25.13], [-3.04, 8.76, 25.59], [-6.07, 3.5, 25.6], [-6.07, 0.01, 27.27], [-4.51, 8.21, 27.01], [-2.77, 10.26, 27.06], [-1.86, 7.74, 27.04], [-3.03, 5.25, 27.04], [-1.45, 3.04, 27.08], [-5.74, 5.03, 27.04], [-4.89, 2.5, 27.07], [-3.06, 8.74, 28.55], [-6.03, 3.5, 28.57], [-3.02, 1.56, 29.14], [-6.09, 7.19, 28.98], [-3.45, 7.04, 29.35], [-1.48, 9.25, 29.37], [-4.34, 9.84, 29.31], [-0.45, 1.91, 29.36], [-4.35, 3.88, 29.41], [-1.14, 4.77, 29.47], [-3.07, 5.27, 30.97], [-6.03, 10.47, 6.82], [4.8, 9.13, 8.3], [2.01, 10.03, 8.14], [2.61, 7.18, 8.33], [1.55, 4.03, 8.36], [-7.38, 4.54, 8.39], [-6.43, 1.76, 8.3], [-9.11, 1.91, 8.78], [0.04, 6.81, 8.65], [3.09, 8.76, 9.14], [-0.02, 3.47, 9.16], [-0.0, 0.0, 10.74], [1.6, 8.31, 10.6], [3.35, 10.29, 10.64], [4.21, 7.77, 10.63], [-9.1, 5.26, 10.48], [-7.53, 2.93, 10.68], [0.26, 5.0, 10.64], [1.18, 2.47, 10.67], [3.03, 8.76, 12.13], [-0.0, 3.5, 12.13], [-9.1, 1.75, 12.58], [-0.0, 7.01, 12.58], [2.62, 7.12, 12.98], [4.66, 9.22, 12.98], [1.82, 9.94, 12.98], [-6.48, 1.86, 12.98], [1.63, 3.97, 12.98], [-7.28, 4.69, 12.98], [0.0, 0.0, 14.75], [3.03, 5.26, 14.75], [-8.69, 3.39, 16.52], [-10.73, 1.29, 16.52], [-7.89, 0.57, 16.52], [0.42, 8.65, 16.52], [-7.7, 6.55, 16.52], [1.21, 5.83, 16.52], [3.03, 8.76, 16.92], [-0.0, 3.5, 16.92], [-9.1, 1.75, 17.37], [-0.0, 7.01, 17.37], [0.0, 0.0, 18.85], [-7.64, 2.26, 18.85], [-9.39, 0.23, 18.85], [-10.27, 2.76, 18.85], [3.03, 5.26, 18.85], [1.46, 7.52, 18.85], [-6.36, 5.49, 18.85], [-7.24, 8.02, 18.85], [-9.1, 1.75, 20.34], [-0.0, 7.01, 20.34], [3.03, 8.76, 20.79], [-0.0, 3.5, 20.79], [-10.73, 1.29, 21.18], [-7.89, 0.57, 21.18], [-8.69, 3.39, 21.18], [-7.7, 6.55, 21.18], [1.21, 5.83, 21.18], [0.42, 8.65, 21.18], [0.0, 0.0, 22.96], [3.03, 5.26, 22.96], [4.66, 9.22, 24.73], [1.82, 9.94, 24.73], [2.62, 7.12, 24.73], [1.63, 3.97, 24.73], [-7.28, 4.69, 24.73], [-6.48, 1.86, 24.73], [-9.1, 1.75, 25.13], [-0.0, 7.01, 25.13], [3.04, 8.77, 25.59], [-0.0, 3.5, 25.61], [-0.01, 0.02, 27.26], [1.57, 8.19, 27.03], [3.29, 10.26, 27.06], [4.21, 7.73, 27.04], [-9.11, 5.25, 27.04], [-7.51, 3.04, 27.07], [0.3, 5.04, 27.06], [1.17, 2.52, 27.07], [3.0, 8.72, 28.57], [0.01, 3.52, 28.59], [-9.11, 1.58, 29.13], [-0.0, 7.14, 28.99], [2.67, 7.01, 29.39], [4.58, 9.29, 29.36], [1.71, 9.82, 29.32], [-6.54, 1.92, 29.37], [1.7, 3.91, 29.41], [-7.15, 4.79, 29.43], [-9.0, 5.13, 30.96], [-7.77, 7.14, 60.38], [-8.64, 4.64, 58.78], [1.76, 6.64, 56.79], [-7.77, 7.14, 54.85], [-8.64, 4.63, 53.24], [1.77, 6.63, 50.45], [0.9, 4.13, 48.84], [-8.64, 4.63, 46.9], [1.77, 6.64, 44.97], [0.9, 4.13, 43.36], [-8.64, 4.63, 40.57], [1.77, 6.63, 38.96], [-7.77, 7.13, 37.0], [-8.7, 4.64, 35.14], [1.64, 6.75, 33.61], [-6.91, 2.63, 60.38], [-7.77, 0.13, 58.78], [-9.51, 2.13, 56.79], [-6.9, 2.63, 54.85], [-7.77, 0.13, 53.24], [-9.51, 2.12, 50.45], [-4.3, 10.14, 48.84], [-7.77, 0.13, 46.9], [-9.51, 2.13, 44.97], [-4.31, 10.14, 43.36], [-7.77, 0.12, 40.57], [-9.5, 2.13, 38.96], [-6.94, 2.61, 36.97], [-7.67, 0.14, 34.99], [-9.49, 2.14, 33.39], [0.9, 4.14, 60.38], [0.03, 1.64, 58.78], [-1.7, 3.64, 56.79], [0.9, 4.14, 54.85], [0.03, 1.63, 53.24], [-1.7, 3.63, 50.45], [-2.57, 1.13, 48.84], [0.03, 1.63, 46.9], [-1.7, 3.63, 44.97], [-2.57, 1.13, 43.36], [0.03, 1.62, 40.57], [-1.7, 3.63, 38.96], [0.93, 4.1, 37.0], [0.12, 1.48, 35.04], [-1.64, 3.54, 33.6], [0.03, 8.64, 60.38], [-0.83, 6.14, 58.78], [-2.57, 8.14, 56.79], [0.03, 8.64, 54.85], [-0.84, 6.14, 53.24], [-2.57, 8.13, 50.45], [-3.43, 5.63, 48.84], [-0.84, 6.13, 46.9], [-2.57, 8.14, 44.97], [-3.44, 5.63, 43.36], [-0.84, 6.13, 40.57], [-2.57, 8.13, 38.96], [0.02, 8.68, 36.99], [-0.95, 6.16, 35.17], [-2.57, 8.1, 33.44], [-4.3, 10.14, 60.38], [-5.17, 7.64, 58.78], [5.23, 9.64, 56.79], [-4.3, 10.14, 54.85], [-5.17, 7.64, 53.24], [5.23, 9.63, 50.45], [-7.77, 7.13, 48.84], [-5.17, 7.63, 46.9], [5.23, 9.64, 44.97], [-7.77, 7.14, 43.36], [-5.17, 7.63, 40.57], [5.24, 9.64, 38.96], [-4.25, 10.12, 36.99], [-5.19, 7.66, 35.03], [5.26, 9.61, 33.33], [-2.57, 1.13, 60.38], [2.63, 9.14, 58.78], [-5.17, 0.63, 56.79], [-2.57, 1.13, 54.85], [2.63, 9.14, 53.24], [-5.17, 0.62, 50.45], [0.03, 8.63, 48.84], [2.63, 9.14, 46.9], [-5.17, 0.63, 44.97], [0.03, 8.64, 43.36], [2.63, 9.13, 40.57], [-5.17, 0.62, 38.96], [-2.55, 1.16, 37.0], [2.7, 9.25, 35.03], [-5.11, 0.64, 33.34], [-3.44, 5.64, 60.38], [-4.3, 3.14, 58.78], [-6.04, 5.14, 56.79], [-3.44, 5.64, 54.85], [-4.31, 3.13, 53.24], [-6.04, 5.13, 50.45], [-6.9, 2.63, 48.84], [-4.31, 3.13, 46.9], [-6.04, 5.14, 44.97], [-6.91, 2.63, 43.36], [-4.3, 3.13, 40.57], [-6.03, 5.13, 38.96], [-3.49, 5.62, 37.03], [-4.31, 3.06, 35.06], [-6.03, 5.15, 33.44]], "relaxed_positions_A": [[0.04, 10.47, 6.82], [-1.27, 9.13, 8.3], [-4.06, 10.03, 8.14], [-3.46, 7.18, 8.33], [-4.52, 4.03, 8.36], [-1.31, 4.54, 8.39], [-0.36, 1.76, 8.3], [-3.04, 1.91, 8.78], [-6.03, 6.81, 8.65], [-2.98, 8.76, 9.14], [-6.09, 3.47, 9.16], [-6.07, 0.0, 10.74], [-4.47, 8.31, 10.6], [-2.72, 10.29, 10.64], [-1.85, 7.77, 10.63], [-3.03, 5.26, 10.48], [-1.46, 2.93, 10.68], [-5.81, 5.0, 10.64], [-4.89, 2.47, 10.67], [-3.03, 8.76, 12.13], [-6.07, 3.5, 12.13], [-3.03, 1.75, 12.58], [-6.07, 7.01, 12.58], [-3.45, 7.12, 12.98], [-1.4, 9.22, 12.98], [-4.25, 9.94, 12.98], [-0.42, 1.86, 12.98], [-4.44, 3.97, 12.98], [-1.21, 4.69, 12.98], [-6.07, 0.0, 14.75], [-3.03, 5.26, 14.75], [-2.62, 3.39, 16.52], [-4.66, 1.29, 16.52], [-1.82, 0.57, 16.52], [-5.65, 8.65, 16.52], [-1.63, 6.55, 16.52], [-4.85, 5.83, 16.52], [-3.03, 8.76, 16.92], [-6.07, 3.5, 16.92], [-3.03, 1.75, 17.37], [-6.07, 7.01, 17.37], [-6.07, 0.0, 18.85], [-1.58, 2.26, 18.85], [-3.32, 0.23, 18.85], [-4.2, 2.76, 18.85], [-3.03, 5.26, 18.85], [-4.61, 7.52, 18.85], [-0.29, 5.49, 18.85], [-1.17, 8.02, 18.85], [-3.03, 1.75, 20.34], [-6.07, 7.01, 20.34], [-3.03, 8.76, 20.79], [-6.07, 3.5, 20.79], [-4.66, 1.29, 21.18], [-1.82, 0.57, 21.18], [-2.62, 3.39, 21.18], [-1.63, 6.55, 21.18], [-4.85, 5.83, 21.18], [-5.65, 8.65, 21.18], [-6.07, 0.0, 22.96], [-3.03, 5.26, 22.96], [-1.4, 9.22, 24.73], [-4.25, 9.94, 24.73], [-3.45, 7.12, 24.73], [-4.44, 3.97, 24.73], [-1.21, 4.69, 24.73], [-0.42, 1.86, 24.73], [-3.03, 1.75, 25.13], [-6.07, 7.01, 25.13], [-3.04, 8.76, 25.56], [-6.07, 3.5, 25.58], [-6.07, 0.0, 27.22], [-4.5, 8.22, 27.01], [-2.77, 10.26, 27.06], [-1.87, 7.74, 27.04], [-3.03, 5.25, 26.99], [-1.44, 3.03, 27.1], [-5.74, 5.02, 27.05], [-4.9, 2.49, 27.08], [-3.05, 8.75, 28.54], [-6.02, 3.48, 28.56], [-2.99, 1.55, 29.09], [-6.08, 7.19, 28.94], [-3.43, 7.03, 29.34], [-1.48, 9.27, 29.38], [-4.36, 9.82, 29.32], [-0.42, 1.91, 29.38], [-4.33, 3.85, 29.4], [-1.11, 4.76, 29.5], [-3.07, 5.26, 30.9], [-6.03, 10.47, 6.82], [4.8, 9.13, 8.3], [2.01, 10.03, 8.14], [2.61, 7.18, 8.33], [1.55, 4.03, 8.36], [-7.38, 4.54, 8.39], [-6.43, 1.76, 8.3], [-9.11, 1.91, 8.78], [0.04, 6.81, 8.65], [3.09, 8.76, 9.14], [-0.02, 3.47, 9.16], [-0.0, 0.0, 10.74], [1.6, 8.31, 10.6], [3.35, 10.29, 10.64], [4.21, 7.77, 10.63], [-9.1, 5.26, 10.48], [-7.53, 2.93, 10.68], [0.26, 5.0, 10.64], [1.18, 2.47, 10.67], [3.03, 8.76, 12.13], [0.0, 3.5, 12.13], [-9.1, 1.75, 12.58], [0.0, 7.01, 12.58], [2.62, 7.12, 12.98], [4.66, 9.22, 12.98], [1.82, 9.94, 12.98], [-6.48, 1.86, 12.98], [1.63, 3.97, 12.98], [-7.28, 4.69, 12.98], [0.0, 0.0, 14.75], [3.03, 5.26, 14.75], [-8.69, 3.39, 16.52], [-10.73, 1.29, 16.52], [-7.89, 0.57, 16.52], [0.42, 8.65, 16.52], [-7.7, 6.55, 16.52], [1.21, 5.83, 16.52], [3.03, 8.76, 16.92], [0.0, 3.5, 16.92], [-9.1, 1.75, 17.37], [0.0, 7.01, 17.37], [0.0, 0.0, 18.85], [-7.64, 2.26, 18.85], [-9.39, 0.23, 18.85], [-10.27, 2.76, 18.85], [3.03, 5.26, 18.85], [1.46, 7.52, 18.85], [-6.36, 5.49, 18.85], [-7.24, 8.02, 18.85], [-9.1, 1.75, 20.34], [0.0, 7.01, 20.34], [3.03, 8.76, 20.79], [0.0, 3.5, 20.79], [-10.73, 1.29, 21.18], [-7.89, 0.57, 21.18], [-8.69, 3.39, 21.18], [-7.7, 6.55, 21.18], [1.21, 5.83, 21.18], [0.42, 8.65, 21.18], [0.0, 0.0, 22.96], [3.03, 5.26, 22.96], [4.66, 9.22, 24.73], [1.82, 9.94, 24.73], [2.62, 7.12, 24.73], [1.63, 3.97, 24.73], [-7.28, 4.69, 24.73], [-6.48, 1.86, 24.73], [-9.1, 1.75, 25.13], [0.0, 7.01, 25.13], [3.04, 8.77, 25.57], [0.0, 3.5, 25.58], [-0.01, 0.02, 27.21], [1.57, 8.19, 27.03], [3.29, 10.25, 27.06], [4.2, 7.74, 27.05], [-9.11, 5.25, 26.99], [-7.51, 3.04, 27.09], [0.3, 5.03, 27.06], [1.17, 2.51, 27.07], [3.01, 8.72, 28.56], [0.02, 3.51, 28.58], [-9.11, 1.57, 29.07], [0.0, 7.15, 28.98], [2.68, 7.02, 29.4], [4.57, 9.3, 29.37], [1.71, 9.81, 29.33], [-6.54, 1.93, 29.4], [1.72, 3.91, 29.38], [-7.1, 4.8, 29.45], [-9.0, 5.13, 30.89], [-7.77, 7.15, 60.38], [-8.63, 4.65, 58.78], [1.77, 6.65, 56.79], [-7.77, 7.15, 54.85], [-8.64, 4.64, 53.24], [1.77, 6.64, 50.45], [0.91, 4.14, 48.84], [-8.64, 4.64, 46.91], [1.77, 6.65, 44.98], [0.9, 4.14, 43.37], [-8.63, 4.64, 40.58], [1.77, 6.64, 38.96], [-7.77, 7.15, 36.98], [-8.69, 4.65, 35.14], [1.65, 6.75, 33.59], [-6.9, 2.64, 60.38], [-7.77, 0.14, 58.78], [-9.5, 2.14, 56.79], [-6.9, 2.64, 54.85], [-7.77, 0.14, 53.24], [-9.5, 2.13, 50.45], [-4.3, 10.15, 48.84], [-7.77, 0.14, 46.91], [-9.5, 2.14, 44.98], [-4.3, 10.15, 43.37], [-7.77, 0.13, 40.58], [-9.5, 2.14, 38.96], [-6.92, 2.62, 36.96], [-7.68, 0.15, 34.99], [-9.5, 2.14, 33.41], [0.9, 4.15, 60.38], [0.04, 1.65, 58.78], [-1.7, 3.65, 56.79], [0.9, 4.14, 54.85], [0.03, 1.64, 53.24], [-1.7, 3.64, 50.45], [-2.56, 1.14, 48.84], [0.03, 1.64, 46.91], [-1.7, 3.64, 44.98], [-2.57, 1.14, 43.37], [0.04, 1.63, 40.58], [-1.69, 3.64, 38.96], [0.93, 4.12, 37.0], [0.11, 1.5, 35.06], [-1.62, 3.55, 33.57], [0.03, 8.65, 60.38], [-0.83, 6.15, 58.78], [-2.57, 8.15, 56.79], [0.04, 8.65, 54.85], [-0.83, 6.15, 53.24], [-2.56, 8.14, 50.45], [-3.43, 5.64, 48.84], [-0.83, 6.14, 46.91], [-2.56, 8.15, 44.98], [-3.43, 5.64, 43.37], [-0.83, 6.14, 40.58], [-2.56, 8.14, 38.96], [0.02, 8.68, 36.99], [-0.93, 6.18, 35.15], [-2.57, 8.13, 33.4], [-4.3, 10.15, 60.38], [-5.17, 7.65, 58.78], [5.24, 9.65, 56.79], [-4.3, 10.15, 54.85], [-5.17, 7.65, 53.24], [5.24, 9.64, 50.45], [-7.76, 7.14, 48.84], [-5.17, 7.64, 46.91], [5.24, 9.65, 44.98], [-7.77, 7.15, 43.37], [-5.17, 7.64, 40.58], [5.24, 9.65, 38.96], [-4.25, 10.12, 36.99], [-5.18, 7.66, 35.0], [5.25, 9.64, 33.31], [-2.57, 1.14, 60.38], [2.64, 9.15, 58.78], [-5.17, 0.64, 56.79], [-2.56, 1.14, 54.85], [2.63, 9.15, 53.24], [-5.17, 0.63, 50.45], [0.04, 8.64, 48.84], [2.64, 9.15, 46.91], [-5.17, 0.64, 44.98], [0.03, 8.65, 43.37], [2.64, 9.14, 40.58], [-5.16, 0.63, 38.96], [-2.56, 1.15, 36.99], [2.69, 9.25, 35.01], [-5.13, 0.66, 33.31], [-3.43, 5.65, 60.38], [-4.3, 3.15, 58.78], [-6.04, 5.15, 56.79], [-3.43, 5.65, 54.85], [-4.3, 3.14, 53.24], [-6.03, 5.14, 50.45], [-6.9, 2.64, 48.84], [-4.3, 3.14, 46.91], [-6.03, 5.15, 44.98], [-6.9, 2.64, 43.37], [-4.3, 3.14, 40.58], [-6.03, 5.14, 38.96], [-3.48, 5.64, 37.01], [-4.29, 3.07, 35.04], [-6.03, 5.15, 33.43]], "largest_force_eV_per_A": 0.017}, "notes_on_the_results": {"warnings": ["Ba₄Ta₂O₉'s bare levels, and so the dipole, are those of its partly filled plane, and may be far from a real surface's. So may the line-up, where the crystals hardly bond.", "Spin–orbit coupling may close or invert Bi₂Te₃'s gap, so its edges may be out by a few tenths of an eV.", "The comparison with measurements had no search of the whole zone, and took every spin–orbit shift from r²SCAN, so it doesn't test how the edges of Bi₂Te₃ are found here."]}, "run_times": ["structure search with the learned potential PET-MAD and D3 (285 atoms): 537 s on 16 vCPUs (AMD EPYC).", "r²SCAN+rVV10 potentials and edges of a bulk crystal in our DFT code, 2 runs (5 to 30 atoms): 7 to 9 s each on 16 vCPUs (AMD EPYC).", "HSE06 band edges of a bulk crystal in our DFT code (30 atoms): 21 s on 60 vCPUs (AMD EPYC).", "HSE06 band edges of a bulk crystal in our DFT code (5 atoms): 10 s on 16 vCPUs (AMD EPYC).", "r²SCAN+rVV10 relaxation of a slab in our DFT code (285 atoms): 2,876 s on 60 vCPUs (Intel Xeon).", "r²SCAN+rVV10 single point of a slab in our DFT code, 3 runs (105 to 285 atoms): 161 to 1,959 s each on 16 vCPUs (Intel Xeon).", "r²SCAN+rVV10 relaxation of a slab in our DFT code, 2 runs (105 to 180 atoms): 229 to 356 s each on 16 vCPUs (AMD EPYC, Intel Xeon).", "r²SCAN+rVV10 relaxation of a slab in our DFT code, with no result as it stopped with an error, 2 runs: 5,045 to 5,566 s each on 16 vCPUs (Intel Xeon).", "HSE06 band edges of Ba₄Ta₂O₉, at listed points and over the zone, in our DFT code (30 atoms): 40 s on 16 vCPUs (AMD EPYC).", "HSE06 band edges of Bi₂Te₃, at listed points and over the zone, in our DFT code (5 atoms): 14 s on 16 vCPUs (AMD EPYC).", "HSE06 band edges of Bi₂Te₃ over the zone, without and with spin–orbit coupling, each started from r²SCAN, in our DFT code (5 atoms): 174 s on 16 vCPUs (Intel Xeon)."]}